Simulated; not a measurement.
{"reaction": "Pt(CH3)2(cod) + GeH4 → PtH(CH3)(cod) + GeH3CH3", "what": "Exchange of ligands in the gas: CH3 on Pt changes places with H on the Ge of GeH4.", "abbreviations": {"cod": "1,5-cyclooctadiene, C8H12"}, "about": "One reaction of two uncharged molecules in the gas. The first is a precursor for atomic layer or chemical vapour deposition, a fragment of one or the product of its earlier exchanges, and the other a co-reactant, etchant, by-product or radical that it may meet. Such reactions run where doses overlap, and are only analogues of those on a surface. The reaction was listed by rule, so the same pair may react faster in another way, and its molecules may never have been made. Each is taken as a monomer, though some, such as BH3 and many of Al's, dimerise. Formulas show which atoms are joined, and no multiple bonds.", "method": {"program": "PySCF 2.15.1, in Gaussian basis sets with density fitting. Elements beyond Kr have scalar-relativistic core potentials, and lighter ones no relativity.", "search": "The learned potential OrbMol-v2 searched each molecule's shapes, conformers and spins. It sought the path from random guesses with the bonds half made, and by drawing the free molecules together, and followed each saddle down on both sides. Isomers of one complex are taken to interconvert freely.", "structures": "The lowest few forms of each molecule and the lowest path's saddles were relaxed in ωB97X-D3(BJ), in def2-TZVP with def2-SVP on C and H. So were that path's intermediates, and the reactants' complex and the deepest one where the potential binds them by over 34 kJ/mol, in one whole spin. That functional also gave the harmonic vibrations (by finite differences), the dipoles, the Mayer bond orders and the Hirshfeld charges, whose free atoms are spherical, spin-restricted Hartree–Fock ones.", "energies": "Single points on those structures in def2-TZVPD, with no counterpoise correction. ωB97M-V is the main method, and each molecule has the spin that is lowest in it. Open shells are unrestricted, and so is a singlet saddle, pair's complex or molecule with a partly filled d shell, where ωB97X-D3(BJ) finds that lower. Those states were tested for stability only in that functional, from which the others start. The d⁰ molecules of Cr, Ru and Os were tested too, unless a doubt says otherwise, but are taken as open shells only where all four functionals prefer that by 8 kJ/mol or more, since exact exchange favours it. Other singlet molecules are restricted and untested. r²SCAN has no exact exchange, and usually puts barriers too low. Spin–orbit coupling is left out, but for the levels of free O, OH and halogen atoms, which are from separate first-order PBE0 runs in our DFT code.", "thermal_terms": "Ideal gases at 1 bar, of rigid rotors with unscaled harmonic vibrations, each in one conformer. The entropy of modes under about 100 cm⁻¹ is damped by Grimme's formula. All the methods share these terms.", "rates": "Transition-state theory from the free reactants over each saddle, with Eckart's tunnelling. That is in series with their meeting, as hard spheres 5 Å across, and with the products' parting, by detailed balance with such a meeting (or for a single product, with its falling apart at kT/h). They're forward rates, in the limit of high pressure, with any complex in a steady state. An error of 10 kJ/mol changes one eightfold at 300 °C. The shared entropies' error can be tenfold too, and isn't in the spread."}, "known_errors": ["Against measurements on small molecules, ωB97M-V missed three of our five marks. Its reaction enthalpies are off by 7 kJ/mol on average (8%) in 27 cases with no transition metal, which passed, and by 20 (24%) in 14 with one, which missed. Its 16 rates of abstraction are off threefold on average, which passed. Its 12 other rates are off twentyfold, and their changes between like cases by 106%, which missed. The worst are its only two of transition metals: Ti(NMe2)4 with NH3 is ten million times too slow, for no known reason, and Fe(CO)4 with H2, which changes spin, 20,000 times too fast. Its 20 activation energies are off by 7 kJ/mol (42%), which missed. In that order CCSD(T), which lacks that Ti case, is off by 6%, 16%, elevenfold, eightfold and 21%. Four more cases have no calculated rate. Nearly all the rates are of silanes and germanes, and none is of Mo, W, Ru, Rh or Ir, nor of an exchange between centres, a silylation, an addition to an oxo or a transfer of O.", "In 47 random cases with a rate, most of them small, a separate search from other random starts gave one over ten times higher in 1 (2%), by 300,000 times, and over ten times lower in 2.", "DFT refines only the potential's lowest saddle for a stage, unless that fails. "], "molecules": {"Pt(CH3)2(cod)": {"spin": "singlet", "reacting_bonds": ["Pt–C 2.06 Å, order 0.93"], "charges_e": ["Pt +0.36"], "dipole_D": 3.82, "symmetry_number": 2}, "GeH4": {"spin": "singlet", "reacting_bonds": ["Ge–H 1.53 Å, order 0.96"], "charges_e": ["Ge +0.24"], "dipole_D": 0.0, "symmetry_number": 12}, "PtH(CH3)(cod)": {"spin": "singlet", "reacting_bonds": ["Pt–H 1.59 Å, order 0.92"], "charges_e": ["Pt +0.27"], "dipole_D": 4.08, "symmetry_number": 1}, "GeH3CH3": {"spin": "singlet", "reacting_bonds": ["Ge–C 1.95 Å, order 1.06"], "charges_e": ["Ge +0.28"], "dipole_D": 0.73, "symmetry_number": 3}}, "reaction_enthalpy_at_298_K_kJ_mol": {"ωB97M-V": -23.4, "PW6B95-D3(BJ)": -22.3, "PBE0-D3(BJ)": -23.4, "r²SCAN-D4": -20.9, "range": "2.5 kJ/mol, 11% of their mean size", "signs": "agree"}, "of_which_zero_point_kJ_mol": 2.8, "reaction_entropy_at_298_K_J_mol_K": 26.4, "ωB97M-V_reaction_free_energy_at_1_bar_kJ_mol": {"100 °C": -33.3, "200 °C": -36.0, "300 °C": -38.7, "400 °C": -41.5}, "paths": [{"whole_spin": "singlet", "tries": 176, "path": "The lowest found. A lower one may exist.", "stages": [{"saddle_between": "the reactants' complex and an intermediate that of the reacting bonds has only the old Pt–C and the new Pt–H, by descents in DFT", "imaginary_mode_cm-1": "75i", "enthalpy_over_the_free_reactants_at_298_K_kJ_mol": {"ωB97M-V": 57.4, "PW6B95-D3(BJ)": 62.2, "PBE0-D3(BJ)": 52.8, "r²SCAN-D4": 58.2, "range": "9.4 kJ/mol, 16% of their mean size", "signs": "agree"}, "of_which_zero_point_kJ_mol": 9.8, "entropy_at_298_K_J_mol_K": -167.9, "parting": ["Pt–C 2.15 Å, order 0.86", "Ge–H 1.66 Å, order 0.67"], "forming": ["Pt–H 1.78 Å, order 0.26", "Ge–C 3.08 Å, order 0.03"], "other_bonds_between_the_two": ["Pt–Ge 2.71 Å, order 0.36"], "charge_on_the_first_reactants_atoms_e": 0.03, "structure_Å": "Pt 0.00 0.00 0.00; C 0.79 -0.59 -1.92; H 1.88 -0.71 -1.93; H 0.53 0.13 -2.71; H 0.34 -1.56 -2.20; C -1.38 0.99 -1.18; H -1.85 0.29 -1.89; H -2.17 1.43 -0.56; H -0.91 1.79 -1.76; C -1.61 -1.15 0.81; H -2.46 -1.07 0.12; C -1.38 -0.03 1.66; H -2.09 0.80 1.57; C -0.69 -0.10 3.01; H -1.37 -0.48 3.79; H -0.44 0.94 3.30; C 0.60 -0.93 2.99; H 0.40 -1.98 3.25; H 1.29 -0.56 3.77; C 1.34 -0.89 1.66; H 2.26 -0.30 1.64; C 1.18 -1.82 0.65; H 1.99 -1.92 -0.08; C 0.18 -2.96 0.65; H 0.59 -3.81 1.22; H 0.09 -3.31 -0.39; C -1.21 -2.58 1.17; H -1.27 -2.71 2.26; H -1.95 -3.27 0.75; Ge 1.91 1.87 -0.44; H 1.55 2.30 -1.86; H 2.39 3.13 0.32; H 0.61 1.58 0.55; H 3.08 0.88 -0.41"}, {"imaginary_mode_cm-1": "286i", "enthalpy_over_the_free_reactants_at_298_K_kJ_mol": {"ωB97M-V": 115.3, "PW6B95-D3(BJ)": 119.8, "PBE0-D3(BJ)": 111.0, "r²SCAN-D4": 115.8, "range": "8.8 kJ/mol, 8% of their mean size", "signs": "agree"}, "of_which_zero_point_kJ_mol": 9.4, "entropy_at_298_K_J_mol_K": -167.7, "parting": ["Pt–C 2.41 Å, order 0.37", "Ge–H 2.47 Å, order 0.07"], "forming": ["Pt–H 1.62 Å, order 0.73", "Ge–C 2.20 Å, order 0.68"], "other_bonds_between_the_two": ["Pt–Ge 2.57 Å, order 0.47"], "charge_on_the_first_reactants_atoms_e": 0.12, "structure_Å": "Pt 0.00 0.00 0.00; C -1.90 -0.74 0.36; H -2.64 0.07 0.46; H -1.89 -1.32 1.30; H -2.24 -1.40 -0.45; C 0.62 -2.32 -0.21; H 0.01 -3.13 -0.62; H 1.69 -2.58 -0.29; H 0.36 -2.25 0.85; C -0.14 1.21 1.79; H -1.20 1.26 2.06; C 0.53 0.01 2.14; H -0.08 -0.75 2.65; C 2.02 -0.14 2.32; H 2.33 0.18 3.33; H 2.25 -1.22 2.27; C 2.85 0.59 1.25; H 3.83 0.10 1.16; H 3.06 1.62 1.56; C 2.19 0.61 -0.12; H 2.64 -0.05 -0.88; C 1.40 1.65 -0.60; H 1.30 1.75 -1.68; C 0.99 2.87 0.20; H 0.14 3.33 -0.33; H 1.81 3.61 0.20; C 0.56 2.56 1.65; H 1.42 2.60 2.33; H -0.13 3.35 1.99; Ge 0.36 -1.35 -2.16; H -0.81 0.62 -1.25; H -1.06 -1.62 -2.67; H 1.24 -2.53 -2.69; H 1.02 -0.16 -2.91"}], "lowest_complexes_found": [{"what": "an intermediate that of the reacting bonds has only the old Pt–C and the new Pt–H", "enthalpy_over_the_free_reactants_at_298_K_kJ_mol": {"ωB97M-V": 12.1, "PW6B95-D3(BJ)": 20.7, "PBE0-D3(BJ)": 13.1, "r²SCAN-D4": 15.8, "range": "8.6 kJ/mol, 56% of their mean size", "signs": "agree"}, "entropy_at_298_K_J_mol_K": -161.9, "parting": ["Pt–C 2.08 Å, order 0.93", "Ge–H 2.58 Å, order 0.08"], "forming": ["Pt–H 1.56 Å, order 0.81", "Ge–C 2.97 Å, order 0.07"], "other_bonds_between_the_two": ["Pt–Ge 2.47 Å, order 0.74"], "charge_on_the_first_reactants_atoms_e": 0.2}]}], "rates": {"°C": [100, 200, 300, 400], "log10_rate_constant_cm3_per_molecule_and_s": {"ωB97M-V": [-31.3, -27.7, -25.4, -23.7], "PW6B95-D3(BJ)": [-31.9, -28.2, -25.8, -24.1], "PBE0-D3(BJ)": [-30.7, -27.3, -25.0, -23.4], "r²SCAN-D4": [-31.4, -27.8, -25.4, -23.7], "range": [1.2, 0.9, 0.8, 0.7]}, "ωB97M-V_log10_chance_per_collision": [-21.8, -18.2, -15.9, -14.3], "ωB97M-V_limited_at_300_°C_by": "a saddle", "ωB97M-V_tunnelling_factor_at_the_highest_saddle": [1.1, 1.0, 1.0, 1.0]}, "run_times": ["search over shapes, conformers and spins, with the learned potential OrbMol-v2, 2 runs (26 to 29 atoms): 114 to 180 s each on 16 vCPUs (AMD EPYC, Intel Xeon).", "ωB97X-D3(BJ) relaxations and vibrations, and single points in four functionals, in PySCF, 2 runs (26 to 29 atoms): 2,354 to 2,460 s each on 8 vCPUs (AMD EPYC).", "search over shapes, conformers and spins, with the learned potential OrbMol-v2, 2 runs (5 to 8 atoms): 10 to 18 s each on 4 vCPUs (AMD EPYC, Intel Xeon).", "ωB97X-D3(BJ) relaxations and vibrations, and single points in four functionals, in PySCF, 2 runs (5 to 8 atoms): 24 to 82 s each on 4 vCPUs (AMD EPYC, Intel Xeon).", "search for a reaction's path, with the learned potential OrbMol-v2, 2 runs (34 atoms): 2,179 to 3,498 s each on 16 vCPUs (AMD EPYC).", "ωB97X-D3(BJ) saddle search and vibrations, and single points in four functionals, in PySCF, 2 runs (34 atoms): 5,829 to 13,684 s each on 16 vCPUs (AMD EPYC, Intel Xeon).", "ωB97X-D3(BJ) relaxation of a complex, its vibrations, and single points in four functionals, in PySCF (34 atoms): 6,300 s on 16 vCPUs (AMD EPYC)."]}